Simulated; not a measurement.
{"property": "segregation of a dopant, solute or vacancy to a planar fault", "host": "AlN", "host_structure": "wurtzite", "fault": "inversion domain boundary of the type IDB* on (1 0 -1 0)", "guest": "Tl on a site of Al, neutral", "series": ["Guests on sites of Al at the inversion domain boundary of the type IDB* on (1 0 -1 0) in wurtzite AlN"], "definition": "A segregation energy is that of the cell with the guest at a site, less that with it at the reference, 9.0 Å from the fault's middle. A negative one means that the fault binds the guest. The two elements change places across the boundary, and one side is shifted by c/2, so that as built no like atoms bond. The record is for this charge alone, which needn't be the stable one.", "method": "r²SCAN, with plane waves and PAW, in a fixed periodic cell of 336 sites, in which the faults lie 19 Å apart and the guest 9.3 Å from its images. The learned potential PET-MAD, which knows no charge, relaxed 24 starts, with the guest or its neighbours pushed off each site. r²SCAN relaxed every atom, from each ideal site, shaken and without symmetry. The plane waves faded out smoothly about a cutoff of 510 eV, with Gaussian smearing of 0.01 eV, and energies are taken to zero width. The k-mesh was 2×2×1, shifted off Γ. The DFT code's search for lower electronic states ran on each final structure, and included magnetic ones. HSE06 and PBEsol repeated the main sites as single points on r²SCAN's structures, at 480 and 480 eV. The structures were scaled by 1.002 for PBEsol, which brings the pure host to that functional's own volume. There is no spin–orbit coupling, and no vibration or temperature. Neighbours are listed out to 2.30 Å, or to 1.22 times the nearest one's distance if that is more.", "known_errors": "No segregation energy has been checked against a measurement. Wider or longer cells moved ten guests' energies by 0.003 eV (3%) on average, and at most by 0.019. A search with about three times the starts, and harder shakes, changed one of 32 cases drawn at random by over 0.01 eV: an interstitial H, by 0.08. None of those guests had a lone pair.", "segregation_energy_on_the_site_nearest_the_fault's_middle_eV": {"r2SCAN": 0.099, "HSE06": 0.1, "PBEsol": 0.078}, "agreement": "The methods agree on the sign. They span 0.022, or 24% of their mean size.", "lowest_site_near_the_fault": {"height_ang": -3.61, "segregation_energy_eV": {"r2SCAN": -0.011, "HSE06": -0.009, "PBEsol": -0.005}}, "sites": [{"height_ang": -0.94, "segregation_energy_eV": {"r2SCAN": 0.099, "HSE06": 0.1, "PBEsol": 0.078}, "r2SCAN": {"without_the_guest": {"neighbours_ang": "2 N at 1.874, 1 N at 1.883, 1 N at 1.921", "bader_charge_e": 2.5}, "neighbours_ang": "2 N at 2.127, 1 N at 2.147, 1 N at 2.297", "move_off_the_site_ang": 0.12, "bader_charge_e": 1.14, "gap_on_a_mesh_that_misses_the_band_edges_eV": 4.29}}, {"height_ang": -1.8, "segregation_energy_eV": {"r2SCAN": 0.236, "HSE06": 0.218, "PBEsol": 0.218}, "r2SCAN": {"without_the_guest": {"neighbours_ang": "2 N at 1.871, 1 N at 1.890, 1 N at 1.896", "bader_charge_e": 2.51}, "neighbours_ang": "2 N at 2.129, 2 N at 2.173", "move_off_the_site_ang": 0.03, "bader_charge_e": 1.17, "gap_on_a_mesh_that_misses_the_band_edges_eV": 4.47}}, {"height_ang": -3.61, "segregation_energy_eV": {"r2SCAN": -0.011, "HSE06": -0.009, "PBEsol": -0.005}, "r2SCAN": {"without_the_guest": {"neighbours_ang": "2 N at 1.887, 2 N at 1.895", "bader_charge_e": 2.5}, "neighbours_ang": "2 N at 2.153, 1 N at 2.172, 1 N at 2.177", "move_off_the_site_ang": 0.02, "bader_charge_e": 1.14, "gap_on_a_mesh_that_misses_the_band_edges_eV": 4.36}}, {"height_ang": -4.5, "segregation_energy_eV": {"r2SCAN": 0.0}, "r2SCAN": {"without_the_guest": {"neighbours_ang": "3 N at 1.888, 1 N at 1.901", "bader_charge_e": 2.5}, "neighbours_ang": "2 N at 2.153, 1 N at 2.161, 1 N at 2.182", "move_off_the_site_ang": 0.02, "bader_charge_e": 1.14, "gap_on_a_mesh_that_misses_the_band_edges_eV": 4.45}}, {"height_ang": -7.19, "segregation_energy_eV": {"r2SCAN": 0.001}, "r2SCAN": {"without_the_guest": {"neighbours_ang": "3 N at 1.888, 1 N at 1.900", "bader_charge_e": 2.5}, "neighbours_ang": "2 N at 2.154, 1 N at 2.160, 1 N at 2.181", "move_off_the_site_ang": 0.02, "bader_charge_e": 1.14, "gap_on_a_mesh_that_misses_the_band_edges_eV": 4.45}}, {"height_ang": 8.98, "role": "the reference", "stands_at_eV": 0.0, "r2SCAN": {"without_the_guest": {"neighbours_ang": "3 N at 1.888, 1 N at 1.900", "bader_charge_e": 2.5}, "neighbours_ang": "2 N at 2.155, 1 N at 2.160, 1 N at 2.181", "move_off_the_site_ang": 0.02, "bader_charge_e": 1.14, "gap_on_a_mesh_that_misses_the_band_edges_eV": 4.45}}], "relaxation_volume_at_the_reference_from_the_cell's_pressure_r2SCAN_ang3": 11.4, "clean_fault_r2SCAN": {"energy_mJ_per_m2": 245, "expansion_along_the_normal_ang": 0.029, "volume_for_each_site_ang3": 10.42}, "perfect_crystal_r2SCAN": {"space_group": "P6_3mc (186)", "unstrained_cell_to_which_the_indices_refer": {"a_ang": 3.107, "b_ang": 3.107, "c_ang": 4.979, "alpha": 90.0, "beta": 90.0, "gamma": 120.0}, "bulk_modulus_at_fixed_shape_and_sites_GPa": 211, "unstrained_gap_eV": 4.91}, "structures_r2SCAN": {"about": "The atoms are those nearest the guest, in Å from it, with z along the fault's normal.", "cell_ang": [[9.321, 0.0, 0.0], [0.0, 9.958, 0.0], [0.0, 0.0, 37.73]], "at_a_height_of_-0.94_ang": ["Tl 0.000 0.000 0.000", "N -1.774 0.571 -1.026", "N 1.774 0.571 -1.025", "N 0.000 -0.133 2.143", "N 0.000 -2.295 0.076", "Al 0.000 -2.029 1.938", "N 0.000 2.937 -0.028", "Al -1.594 2.433 -0.916", "Al 1.594 2.433 -0.916", "Al 3.147 -0.124 -0.012", "Al -3.147 -0.124 -0.012", "Al -1.586 -0.125 -2.740", "Al 1.586 -0.125 -2.740", "Al -1.563 -2.664 -0.867", "Al 1.563 -2.664 -0.867", "Al -1.583 0.544 2.811", "Al 1.583 0.544 2.811"], "at_the_reference": ["Tl 0.000 0.000 0.000", "N 1.754 -0.697 1.039", "N -1.754 -0.697 1.039", "N 0.000 -0.698 -2.044", "N 0.000 2.181 0.006", "N 0.000 -3.079 0.006", "Al 0.000 2.542 -1.827", "Al 1.582 2.543 0.929", "Al -1.582 2.543 0.929", "Al 3.141 -0.016 0.017", "Al -3.141 -0.016 0.017", "Al 0.000 -2.562 -1.831", "Al 1.584 -2.561 0.931", "Al -1.584 -2.561 0.931", "Al 1.576 -0.017 -2.748", "Al -1.576 -0.017 -2.748", "Al 1.585 -0.018 2.758", "Al -1.585 -0.018 2.758"]}, "run_times": ["r²SCAN relaxation of the perfect crystal, in the DFT code (4 atoms): 10 s on 8 vCPUs (AMD EPYC).", "a search of a boundary's structures on the learned potential PET-MAD (56 atoms): 50 s on 16 vCPUs (AMD EPYC).", "r²SCAN relaxation of a fault, with single points of it and of the perfect crystal, in the DFT code (56 atoms): 285 s on 16 vCPUs (AMD EPYC).", "a search of a guest's sites and forms on the learned potential PET-MAD (336 atoms): 162 s on 16 vCPUs (Intel Xeon).", "r²SCAN runs of the wide cell without a guest, in the DFT code, 2 runs (336 atoms): 35 to 100 s each on 16 vCPUs (AMD EPYC, Intel Xeon).", "r²SCAN relaxation and single point of a guest at one site, in the DFT code, 6 runs (336 atoms): 235 to 606 s each on 16 vCPUs (AMD EPYC, Intel Xeon).", "HSE06 single points on r²SCAN's structures, in the DFT code (336 atoms): 2,844 s on 32 vCPUs (AMD EPYC 9755).", "PBEsol search for the perfect crystal's volume, in the DFT code (4 atoms): 4 s on 8 vCPUs (AMD EPYC).", "PBEsol single points on r²SCAN's structures, in the DFT code, 4 runs (336 atoms): 107 to 338 s each on 16 vCPUs (AMD EPYC, Intel Xeon, Intel Xeon 6975P-C)."]}